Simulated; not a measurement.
{"material": "I-42d CuGaS₂(101) on P-4m2 AlInP₂(100) [zincblende (110)]", "family": "junctions of semiconductors and insulators", "design": {"substrate": "AlInP2", "film": "CuGaS2", "fit": 1}, "method": "One abrupt interface between two stoichiometric slabs in vacuum, at 0 K, with the film strained to the substrate. Indices are on the axes of each space group's standard setting. Each crystal was relaxed beforehand in r²SCAN+rVV10 in VASP. The learned potential PET-MAD ranked its faces and endings, and with D3 chose the arrangement, and but for magnetic metals and some other magnets set the film's thinning and inner displacements and each slab's far face, which DFT holds as they are. r²SCAN+rVV10 in our DFT code (PAW, 480 eV, dipole correction) relaxed up to 6 Å on each side of the interface, and the same atoms of each slab alone, for up to three pairs of endings. The values are those of the pair with the highest work of separation less the cost of its two cuts, which is the potential's less what the bare slabs gain in DFT. Band edges are those of the unstrained bulk crystals in HSE06, plus any spin–orbit shift from r²SCAN in VASP, lined up by the atoms' potentials in each slab's middle, and followed to the interface along any field there.", "check_against_measurements": {"summary": "The valence offsets were compared with published measurements on 103 pairs, whatever face was measured, and the conduction offsets on 40, many of them derived from measured gaps. They were 0.91 and 0.93 eV off (root mean square). Half of the valence offsets were within 0.38 eV, but 19 missed by over 1 eV, and the worst by 3.9 eV. Sorted afterwards, those with a face that is said to be made neutral by a partly filled plane, or with a warning of a field, did no better than predicting no change, and those with a gap of over 6 eV were about 1.2 eV off. The work and the dipole are unchecked. About a fifth of the library was added after this comparison: most of its magnets, ordered alloys and semimetals, every crystal of over 24 atoms, and those with Pr, Nd or a noble gas.", "properties": {"valence offset": {"bar": "missed, with a mean error in a change of 0.92 eV, against a bar of 0.35 and 1.76 for predicting no change", "least_change_taken_as_resolved": "0.95 eV"}, "conduction offset": {"bar": "missed, with a mean error in a change of 0.70 eV, against a bar of 0.35 and 1.42 for predicting no change", "least_change_taken_as_resolved": "0.95 eV"}}}, "known_limit": "Our DFT code often warns that a k-mesh, which is shifted off Γ, lacks the crystal's symmetry. For 107 bulk crystals with that warning, the HSE06 gaps were within 0.1 eV of VASP's. Its effect on the slabs is untested.", "warnings": ["Under this face, AlInP₂'s ordered cell has planes with unlike shares of In and Al, where a random alloy's are alike. So its bare levels and the values belong to this ordering and ending, and needn't be the alloy's.", "AlInP₂ is a small ordered cell, which stands for a crystal whose mixed atoms are usually disordered. Its gap and band edges may differ from a random one's by a few tenths of an eV.", "Nothing tests how far the two crystals would react in time, or whether this interface could be grown. Other faces, endings or oxygen contents can give very different values."], "substrate": {"formula": "AlInP2", "space_group": "P-4m2", "lattice_lengths_A": [4.0, 4.0, 5.688], "face": "(100)", "cells_in_the_ending": 1, "outer_planes_before_relaxing": "AlP, InP at 2.0 Å", "on_the_relaxed_bare_face": "each element's outermost atom lies at a depth of 0.0 Å for P, 0.7 Å for Al and 2.1 Å for In", "hse06_gap_eV": 2.19, "r2scan_rvv10_gap_without_spin_orbit_coupling_eV": 1.84, "spin_orbit_coupling_included": true, "bare_ionisation_energy_eV": 5.94, "bare_electron_affinity_eV": 3.76}, "film": {"formula": "CuGaS2", "space_group": "I-42d", "lattice_lengths_A": [5.306, 5.306, 10.462], "face": "(101)", "cells_in_the_ending": 1, "outer_planes_before_relaxing": "Cu, S at 0.6 Å, Cu at 1.2 Å, S at 1.8 Å", "on_the_relaxed_bare_face": "each element's outermost atom lies at a depth of 0.0 Å for S, 0.5 Å for Cu and 2.0 Å for Ga", "note": "The lattice lengths are the unstrained crystal's, and the bare levels the strained film's.", "hse06_gap_eV": 2.18, "r2scan_rvv10_gap_without_spin_orbit_coupling_eV": 1.28, "spin_orbit_coupling_included": true, "bare_ionisation_energy_eV": 5.91, "bare_electron_affinity_eV": 3.72}, "fit": "3 cells of CuGaS₂(101) on 4 of AlInP₂(100), with [13-1] along [021], in 91.0 Å² and 200 atoms; the film is strained by +0.5% and −3.0% in the plane and +1.0% along its normal", "values": {"valence_offset_eV": 0.01, "conduction_offset_eV": 0.01, "work_of_separation_J_per_m2": 1.13, "shortest_distance_across_A": 2.17, "interface_dipole_eV": -0.02, "alignment": "between types I and II, as the two conduction edges are nearly level"}, "standard_errors": {}, "definitions": {"valence_offset_eV": "The film's valence edge less the substrate's.", "conduction_offset_eV": "The film's conduction edge less the substrate's.", "work_of_separation_J_per_m2": "The energy to part the interface into two relaxed slabs, with the film still strained.", "shortest_distance_across_A": "The shortest distance between an atom of the substrate and one of the film.", "interface_dipole_eV": "How far joining raises the film's levels against the substrate's, from where a common vacuum level puts them."}, "search": ["the learned potential PET-MAD, with D3's dispersion, relaxed 64 placings of 4 pairs of endings, and has a work of separation of 1.17 J/m² for this one", "AlInP₂ ends, before relaxing and in one cell of its face, in AlP, InP at 2.0 Å", "CuGaS₂ ends, before relaxing and in one cell of its face, in Cu, S at 0.6 Å, Cu at 1.2 Å, S at 1.8 Å", "AlInP₂'s indices are on its ordered cell's axes, and its (100) is the (110) face of its parent zincblende"], "other_endings": ["in the same DFT with CuGaS₂ ending in S, Ga at 0.6 Å, S at 1.2 Å, Ga at 1.8 Å, which ranks 0.09 J/m² behind: valence offset +0.06 eV, conduction offset +0.06 eV, dipole +0.19 eV and work of separation 1.04 J/m², with a bare ionisation energy of 6.07 eV for CuGaS₂ and Ga–P nearest across (its joined cell's furthest atom, of Ga, moved 0.43 Å)", "in the same DFT with AlInP₂ ending in InP, AlP at 2.0 Å, which ranks 0.19 J/m² behind: valence offset +0.02 eV, conduction offset +0.02 eV, dipole +0.15 eV and work of separation 0.94 J/m², with a bare ionisation energy of 5.78 eV for AlInP₂ and Cu–P nearest across (its joined cell's furthest atom, of Cu, moved 0.90 Å)"], "bonding": "shortest distance across 2.17 Å (Cu–P, the film's atom first); contacts within 1.17 times their covalent radii and 0.7 Å of both atoms' shortest: Cu–P 7.7 per nm² at 2.17–2.79 Å, S–Al 3.3 per nm² at 2.28–2.39 Å, Cu–Al 3.3 per nm² at 2.64–2.85 Å", "structure": {"cell_A": [[7.999, 5.688, 0.0], [-7.999, 5.688, 0.0], [0.0, 0.0, 56.0]], "symbols": "In P Al P In P Al P In P Al P In P Al P In P Al P In P Al P In P Al P In P Al P In P Al P In P Al P In P Al P In P Al P In P Al P In P Al P In P Al P In P Al P In P Al P In P Al P In P Al P In P Al P S Ga S Ga S Cu S Cu S Ga S Ga S Cu S Cu S Ga S Ga S Cu S Cu S Ga S Ga S Cu S Cu S Ga S Ga S Cu S Cu S Ga S Ga S Cu S Cu S Ga S Ga S Cu S Cu S Ga S Ga S Cu S Cu S Ga S Ga S Cu S Cu S Ga S Ga S Cu S Cu S Ga S Ga S Cu S Cu S Ga S Ga S Cu S Cu S Ga S Ga S Cu S Cu S Ga S Ga S Cu S Cu S Ga S Ga S Cu S Cu", "substrate_atoms": 80, "positions_from_the_learned_potential_A": [[-4.01, 5.27, 7.29], [-2.0, 9.63, 6.71], [-2.0, 8.51, 8.79], [-4.0, 7.22, 8.84], [-4.0, 5.67, 10.88], [-2.0, 9.79, 10.84], [-2.0, 8.53, 12.85], [-4.0, 7.24, 12.85], [-4.0, 5.69, 14.85], [-2.0, 9.83, 14.85], [-2.0, 8.53, 16.85], [-4.0, 7.24, 16.85], [-4.0, 5.69, 18.85], [-2.0, 9.83, 18.85], [-1.97, 8.52, 20.82], [-3.97, 7.24, 20.86], [-3.93, 5.84, 22.98], [-1.94, 9.82, 22.8], [-1.71, 8.48, 24.7], [-3.87, 7.42, 25.04], [-0.01, 10.95, 7.29], [1.99, 3.94, 6.71], [2.0, 2.82, 8.79], [-0.0, 1.53, 8.84], [0.0, 11.36, 10.88], [2.0, 4.11, 10.84], [2.0, 2.84, 12.85], [0.0, 1.55, 12.85], [0.0, 0.0, 14.85], [2.0, 4.14, 14.85], [2.0, 2.84, 16.85], [0.0, 1.55, 16.85], [0.0, 0.0, 18.85], [2.0, 4.14, 18.85], [2.0, 2.78, 20.8], [-0.03, 1.54, 20.88], [-0.03, 0.08, 22.97], [1.96, 4.01, 22.79], [2.01, 2.81, 24.84], [-0.18, 1.65, 25.0], [-0.01, 5.27, 7.29], [1.99, 9.63, 6.71], [2.0, 8.51, 8.79], [-0.0, 7.22, 8.84], [0.0, 5.67, 10.88], [2.0, 9.79, 10.84], [2.0, 8.53, 12.85], [0.0, 7.24, 12.85], [-0.0, 5.69, 14.85], [2.0, 9.83, 14.85], [2.0, 8.53, 16.85], [0.0, 7.24, 16.85], [-0.0, 5.69, 18.85], [2.0, 9.83, 18.85], [2.01, 8.58, 20.86], [0.03, 7.24, 20.84], [0.02, 5.59, 22.76], [-5.96, 4.3, 22.85], [2.11, 8.22, 24.36], [0.15, 7.1, 24.72], [3.99, 5.27, 7.29], [-2.0, 3.94, 6.71], [-2.0, 2.82, 8.79], [4.0, 7.22, 8.84], [4.0, 5.67, 10.88], [-2.0, 4.11, 10.84], [-2.0, 2.84, 12.85], [4.0, 7.24, 12.85], [4.0, 5.69, 14.85], [-2.0, 4.14, 14.85], [-2.0, 2.84, 16.85], [4.0, 7.24, 16.85], [4.0, 5.69, 18.85], [-2.0, 4.14, 18.85], [-2.04, 2.83, 20.84], [3.97, 7.21, 20.88], [3.95, 5.53, 22.8], [-2.06, 4.18, 22.8], [-2.21, 2.84, 24.73], [4.0, 6.99, 24.85], [1.77, 6.72, 49.29], [3.48, 2.63, 48.18], [4.53, 4.56, 48.29], [3.12, 6.17, 47.59], [1.71, 2.29, 46.87], [0.33, 4.05, 46.38], [1.81, 5.71, 45.75], [0.45, 7.44, 45.16], [4.46, 3.49, 44.53], [3.11, 5.22, 43.95], [-0.86, 6.94, 43.35], [0.44, 2.97, 42.74], [1.81, 4.68, 42.16], [0.43, 6.39, 41.55], [-3.53, 8.1, 40.96], [3.08, 4.13, 40.36], [-0.86, 5.83, 39.76], [3.11, 7.55, 39.17], [1.8, 3.57, 38.57], [0.44, 5.29, 37.96], [1.81, 7.01, 37.38], [3.09, 3.03, 36.78], [4.46, 4.74, 36.18], [3.08, 6.45, 35.58], [1.81, 2.47, 34.98], [0.44, 4.19, 34.39], [1.8, 5.9, 33.79], [0.44, 7.62, 33.18], [4.47, 3.65, 32.6], [3.09, 5.35, 32.0], [-0.87, 7.1, 31.41], [0.49, 3.18, 30.83], [1.8, 4.91, 30.2], [0.44, 6.63, 29.6], [-3.62, 8.3, 29.06], [3.16, 4.41, 28.43], [-1.06, 6.2, 27.95], [-2.66, 7.75, 27.06], [1.68, 3.96, 26.77], [0.5, 5.76, 26.4], [-0.89, 1.03, 49.29], [0.81, 8.32, 48.18], [-6.14, 4.56, 48.29], [0.45, 0.48, 47.59], [-0.95, 7.98, 46.87], [5.66, 4.05, 46.38], [7.14, 5.71, 45.75], [-2.21, 1.75, 45.16], [1.79, 9.18, 44.53], [0.44, 10.91, 43.95], [4.47, 6.94, 43.35], [-2.22, 8.65, 42.74], [-0.86, 10.37, 42.16], [5.76, 6.39, 41.55], [1.8, 8.1, 40.96], [0.42, 9.82, 40.36], [4.47, 5.83, 39.76], [0.44, 1.86, 39.17], [-0.86, 9.26, 38.57], [5.78, 5.29, 37.96], [-0.86, 1.32, 37.38], [0.43, 8.72, 36.78], [-6.2, 4.74, 36.18], [0.42, 0.77, 35.58], [-0.86, 8.16, 34.98], [5.78, 4.19, 34.39], [7.14, 5.9, 33.79], [-2.22, 1.93, 33.18], [1.81, 9.33, 32.6], [0.43, 11.04, 32.0], [4.43, 7.12, 31.43], [-2.25, 8.82, 30.79], [-0.82, 10.49, 30.18], [5.83, 6.57, 29.74], [1.8, 8.26, 28.74], [0.36, 9.98, 28.25], [4.53, 6.18, 27.96], [3.18, 7.76, 26.88], [-1.26, 9.67, 26.64], [6.28, 6.21, 26.31], [-3.56, 6.72, 49.29], [-1.85, 2.63, 48.18], [-0.8, 4.56, 48.29], [-2.22, 6.17, 47.59], [4.38, 7.98, 46.87], [-5.0, 4.05, 46.38], [-3.53, 5.71, 45.75], [-4.88, 7.44, 45.16], [-0.87, 3.49, 44.53], [-2.22, 5.22, 43.95], [-6.19, 6.94, 43.35], [3.11, 8.65, 42.74], [-3.53, 4.68, 42.16], [-4.91, 6.39, 41.55], [-0.87, 2.41, 40.96], [-2.25, 4.13, 40.36], [-6.19, 5.83, 39.76], [-2.22, 7.55, 39.17], [-3.53, 3.57, 38.57], [-4.89, 5.29, 37.96], [-3.53, 7.01, 37.38], [-2.24, 3.03, 36.78], [-0.87, 4.74, 36.18], [-2.25, 6.45, 35.58], [4.47, 8.16, 34.98], [-4.89, 4.19, 34.39], [-3.53, 5.9, 33.79], [-4.89, 7.62, 33.18], [-0.86, 3.65, 32.6], [-2.24, 5.35, 32.0], [1.77, 1.4, 31.42], [2.97, 8.77, 30.68], [-3.59, 4.8, 30.24], [-4.94, 6.53, 29.64], [-0.83, 2.61, 29.07], [-2.19, 4.33, 28.5], [-6.19, 6.01, 27.78], [0.32, 1.99, 27.21], [-3.29, 3.86, 26.58], [-4.36, 5.81, 26.46]], "relaxed_positions_A": [[-4.01, 5.27, 7.29], [-2.0, 9.63, 6.71], [-2.0, 8.51, 8.79], [-4.0, 7.22, 8.84], [-4.0, 5.67, 10.88], [-2.0, 9.79, 10.84], [-2.0, 8.53, 12.85], [-4.0, 7.24, 12.85], [-4.0, 5.69, 14.85], [-2.0, 9.83, 14.85], [-2.0, 8.53, 16.85], [-4.0, 7.24, 16.85], [-4.0, 5.69, 18.85], [-2.0, 9.83, 18.85], [-1.97, 8.52, 20.82], [-3.98, 7.24, 20.86], [-3.94, 5.85, 22.99], [-1.95, 9.83, 22.8], [-1.71, 8.48, 24.7], [-3.88, 7.44, 25.04], [-0.01, 10.95, 7.29], [1.99, 3.94, 6.71], [2.0, 2.82, 8.79], [-0.0, 1.53, 8.84], [0.0, 11.36, 10.88], [2.0, 4.11, 10.84], [2.0, 2.84, 12.85], [0.0, 1.55, 12.85], [0.0, 0.0, 14.85], [2.0, 4.14, 14.85], [2.0, 2.84, 16.85], [0.0, 1.55, 16.85], [0.0, 0.0, 18.85], [2.0, 4.14, 18.85], [1.99, 2.79, 20.8], [-0.02, 1.53, 20.88], [-0.03, 0.08, 22.99], [1.98, 4.02, 22.8], [2.0, 2.82, 24.84], [-0.17, 1.67, 25.0], [-0.01, 5.27, 7.29], [1.99, 9.63, 6.71], [2.0, 8.51, 8.79], [-0.0, 7.22, 8.84], [0.0, 5.67, 10.88], [2.0, 9.79, 10.84], [2.0, 8.53, 12.85], [0.0, 7.24, 12.85], [0.0, 5.69, 14.85], [2.0, 9.83, 14.85], [2.0, 8.53, 16.85], [0.0, 7.24, 16.85], [0.0, 5.69, 18.85], [2.0, 9.83, 18.85], [2.02, 8.57, 20.87], [0.03, 7.24, 20.83], [0.02, 5.59, 22.75], [-5.96, 4.28, 22.86], [2.13, 8.2, 24.39], [0.16, 7.09, 24.73], [3.99, 5.27, 7.29], [-2.0, 3.94, 6.71], [-2.0, 2.82, 8.79], [4.0, 7.22, 8.84], [4.0, 5.67, 10.88], [-2.0, 4.11, 10.84], [-2.0, 2.84, 12.85], [4.0, 7.24, 12.85], [4.0, 5.69, 14.85], [-2.0, 4.14, 14.85], [-2.0, 2.84, 16.85], [4.0, 7.24, 16.85], [4.0, 5.69, 18.85], [-2.0, 4.14, 18.85], [-2.03, 2.83, 20.84], [3.98, 7.21, 20.88], [3.96, 5.55, 22.82], [-2.06, 4.19, 22.8], [-2.2, 2.85, 24.73], [4.02, 6.99, 24.87], [1.77, 6.73, 49.32], [3.48, 2.64, 48.2], [4.53, 4.57, 48.31], [3.12, 6.18, 47.62], [1.71, 2.3, 46.9], [0.33, 4.06, 46.41], [1.81, 5.71, 45.77], [0.45, 7.45, 45.19], [4.46, 3.5, 44.56], [3.11, 5.23, 43.98], [-0.86, 6.94, 43.37], [0.44, 2.97, 42.77], [1.81, 4.69, 42.18], [0.43, 6.4, 41.58], [-3.54, 8.11, 40.98], [3.08, 4.13, 40.38], [-0.86, 5.84, 39.79], [3.11, 7.56, 39.2], [1.8, 3.58, 38.59], [0.44, 5.3, 37.99], [1.81, 7.02, 37.4], [3.09, 3.03, 36.8], [4.46, 4.75, 36.2], [3.08, 6.46, 35.6], [1.81, 2.48, 35.01], [0.44, 4.19, 34.42], [1.8, 5.91, 33.81], [0.44, 7.63, 33.21], [4.47, 3.65, 32.62], [3.09, 5.36, 32.02], [-0.87, 7.11, 31.43], [0.47, 3.16, 30.84], [1.79, 4.9, 30.23], [0.44, 6.61, 29.63], [-3.62, 8.29, 29.07], [3.15, 4.4, 28.45], [-1.07, 6.21, 27.98], [-2.65, 7.77, 27.07], [1.65, 3.94, 26.8], [0.48, 5.74, 26.41], [-0.89, 1.04, 49.32], [0.81, 8.32, 48.2], [-6.14, 4.57, 48.31], [0.45, 0.49, 47.62], [-0.96, 7.98, 46.9], [5.66, 4.06, 46.41], [7.14, 5.71, 45.77], [-2.21, 1.76, 45.19], [1.79, 9.18, 44.56], [0.44, 10.92, 43.98], [4.47, 6.94, 43.37], [-2.22, 8.66, 42.77], [-0.86, 10.38, 42.18], [5.76, 6.4, 41.58], [1.8, 8.11, 40.98], [0.42, 9.82, 40.38], [4.47, 5.84, 39.79], [0.44, 1.87, 39.2], [-0.86, 9.27, 38.59], [5.78, 5.3, 37.99], [-0.86, 1.33, 37.4], [0.43, 8.72, 36.8], [-6.2, 4.75, 36.2], [0.42, 0.77, 35.6], [-0.86, 8.16, 35.01], [5.78, 4.19, 34.42], [7.14, 5.91, 33.81], [-2.22, 1.94, 33.21], [1.81, 9.34, 32.62], [0.43, 11.05, 32.02], [4.43, 7.12, 31.46], [-2.25, 8.82, 30.8], [-0.82, 10.49, 30.2], [5.81, 6.56, 29.75], [1.8, 8.26, 28.78], [0.35, 9.96, 28.27], [4.52, 6.15, 27.97], [3.17, 7.76, 26.94], [-1.25, 9.67, 26.64], [6.28, 6.21, 26.31], [-3.56, 6.73, 49.32], [-1.85, 2.64, 48.2], [-0.8, 4.57, 48.31], [-2.22, 6.18, 47.62], [4.38, 7.98, 46.9], [-5.0, 4.06, 46.41], [-3.53, 5.71, 45.77], [-4.88, 7.45, 45.19], [-0.87, 3.5, 44.56], [-2.22, 5.23, 43.98], [-6.2, 6.94, 43.37], [3.11, 8.66, 42.77], [-3.53, 4.69, 42.18], [-4.91, 6.4, 41.58], [-0.87, 2.42, 40.98], [-2.25, 4.13, 40.38], [-6.19, 5.84, 39.79], [-2.22, 7.56, 39.2], [-3.53, 3.58, 38.59], [-4.89, 5.3, 37.99], [-3.53, 7.02, 37.4], [-2.24, 3.03, 36.8], [-0.87, 4.75, 36.2], [-2.25, 6.46, 35.6], [4.47, 8.16, 35.01], [-4.89, 4.19, 34.42], [-3.53, 5.91, 33.81], [-4.89, 7.63, 33.21], [-0.86, 3.65, 32.62], [-2.24, 5.36, 32.02], [1.77, 1.41, 31.44], [2.99, 8.77, 30.71], [-3.58, 4.81, 30.26], [-4.95, 6.53, 29.65], [-0.84, 2.6, 29.09], [-2.2, 4.33, 28.51], [-6.19, 6.0, 27.8], [0.3, 1.96, 27.23], [-3.3, 3.86, 26.59], [-4.35, 5.83, 26.46]], "largest_force_eV_per_A": 0.032}, "run_times": ["structure search with the learned potential PET-MAD and D3 (200 atoms): 478 s on 16 vCPUs (AMD EPYC).", "r²SCAN+rVV10 potentials and edges of a bulk crystal in our DFT code, 2 runs (4 to 8 atoms): 5 to 7 s each on 16 vCPUs (AMD EPYC).", "HSE06 band edges of a bulk crystal in our DFT code, 2 runs (4 to 8 atoms): 7 to 11 s each on 16 vCPUs (AMD EPYC).", "r²SCAN+rVV10 relaxation of a slab in our DFT code, 7 runs (80 to 200 atoms): 39 to 432 s each on 16 vCPUs (AMD EPYC, Intel Xeon).", "r²SCAN+rVV10 single point of a slab in our DFT code, 7 runs (80 to 200 atoms): 18 to 430 s each on 16 vCPUs (AMD EPYC, Intel Xeon)."]}